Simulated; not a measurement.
{"series": "Adsorption of the hydrides of Si, P, S and Cl on Si(111), with one F on each top Si atom", "what_changes": "the element", "about": "These values are gathered from the members' own records, and the series may have further members that aren't given here. A pair of members is compared in the methods that have both. The methods disagree on it if two put it in opposite orders, each by more than any stated margin, and it's otherwise too close to tell if one is within that margin. Signs are counted likewise. A percentage is null where the mean size is within the margin. Agreement between methods doesn't show that they're right.", "quantities": [{"quantity": "adsorption energy, in eV", "methods_and_checks": ["Plane-wave PAW DFT, with one adsorbate in a periodic slab's cell. A learned potential proposed the poses, r²SCAN+rVV10 relaxed the best, and the other functionals took its lowest structure, which they relaxed again on metals and left as it was elsewhere, so another form may be lower in them. Each value is for the lowest structure found in which the adsorbate stays whole, counted from the clean slab and the free adsorbate, and is negative for binding. A member that reacted in every start, or in effect in its lowest structure, is missing. Reactions weren't searched for and no barrier was calculated, so a member with no remark on a lower product may be only metastable too. Members can also differ in their cell, as each one's coverage shows, and unlike surfaces in their slab's thickness and in how fully they're ended."], "members": [{"member": "SiH4", "note": "0.9 per nm²; no bond to the surface; its class is unchecked against measurements", "r²SCAN+rVV10": -0.13, "rev-vdW-DF2": -0.13, "RPBE-D3": -0.12, "HSE06-D3": -0.18, "ωB97M-V": -0.15}, {"member": "PH3", "note": "0.9 per nm²; no bond to the surface; its class is unchecked against measurements", "r²SCAN+rVV10": -0.21, "rev-vdW-DF2": -0.16, "RPBE-D3": -0.04, "HSE06-D3": -0.23, "ωB97M-V": -0.24}, {"member": "H2S", "note": "0.9 per nm²; no bond to the surface; its class is unchecked against measurements", "r²SCAN+rVV10": -0.18, "rev-vdW-DF2": -0.15, "RPBE-D3": -0.09, "HSE06-D3": -0.17, "ωB97M-V": -0.18}, {"member": "HCl", "note": "0.9 per nm²; no bond to the surface; its class is unchecked against measurements", "r²SCAN+rVV10": -0.11, "rev-vdW-DF2": -0.1, "RPBE-D3": -0.11, "HSE06-D3": -0.13, "ωB97M-V": -0.11}], "agreement": {"margin": 0.05, "all methods": {"on_each_member's_sign": {"agree": 3, "disagree": 0, "too_close_to_tell": 1}, "on_each_pair's_order": {"agree": 0, "disagree": 2, "too_close_to_tell": 4}}, "rev-vdW-DF2 against r²SCAN+rVV10": {"on_each_member's_sign": {"agree": 4, "disagree": 0}, "on_each_pair's_order": {"agree": 1, "disagree": 0, "too_close_to_tell": 5}, "mean_difference": 0.0225, "mean_absolute_difference_as_percent_of_the_mean_size": 14.3, "mean_absolute_difference_in_changes_between_members_as_percent_of_their_mean_size": 48.6}, "RPBE-D3 against r²SCAN+rVV10": {"on_each_member's_sign": {"agree": 3, "disagree": 0, "too_close_to_tell": 1}, "on_each_pair's_order": {"agree": 0, "disagree": 2, "too_close_to_tell": 4}, "mean_difference": 0.0675, "mean_absolute_difference_as_percent_of_the_mean_size": 42.9, "mean_absolute_difference_in_changes_between_members_as_percent_of_their_mean_size": 168.6}, "HSE06-D3 against r²SCAN+rVV10": {"on_each_member's_sign": {"agree": 4, "disagree": 0}, "on_each_pair's_order": {"agree": 1, "disagree": 0, "too_close_to_tell": 5}, "mean_difference": -0.02, "mean_absolute_difference_as_percent_of_the_mean_size": 15.9, "mean_absolute_difference_in_changes_between_members_as_percent_of_their_mean_size": 51.4}, "ωB97M-V against r²SCAN+rVV10": {"on_each_member's_sign": {"agree": 4, "disagree": 0}, "on_each_pair's_order": {"agree": 3, "disagree": 0, "too_close_to_tell": 3}, "mean_difference": -0.0125, "mean_absolute_difference_as_percent_of_the_mean_size": 7.9, "mean_absolute_difference_in_changes_between_members_as_percent_of_their_mean_size": 31.4}}}]}